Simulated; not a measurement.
{"formula": "Fr2MgF4", "space_group": "I4/mmm", "property": "Bader charges", "method": {"name": "r²SCAN, with Bader's analysis of the density", "program": "our DFT code", "known_error": "In our tests on over 100 crystals, our DFT code's and VASP's mean charges of an element differed by 0.01 e in the median, and by about 0.3 e at most, in perchlorates, where our DFT code's match a calculation with all the electrons."}, "notes": ["A Bader charge is not an oxidation state: in a salt it's usually smaller, and in an alloy it also counts how the atoms share the space.", "Our own script averages the atoms' charges, and gives any maximum of the density on a bond between two like atoms of a non-metal or metalloid to those atoms.", "The values leave out spin–orbit coupling.", "The remaining notes are on the crystal's structure and ground state.", "Rough estimates, from structures that learned potentials relaxed, put some other structures of this formula higher, and DFT didn't calculate them.", "Nearly all the compounds of Fr from which the hull is built are copies of like elements' compounds, so a missing competing phase is likelier than usual.", "The gap of a halide in r²SCAN is typically 25 to 35% too narrow, by our tests.", "With spin–orbit coupling a gap in r²SCAN is usually too narrow, so it needn't be nearer the real one than the gap without."], "values": {"mean_charges_e": {"Fr": 0.91, "Mg": 1.8, "F": -0.91}, "mean_basin_volumes_Å3": {"Fr": 36.2, "Mg": 4.8, "F": 14.9}}, "structure": {"cell": {"a": 4.232, "c": 15.275}, "sites": [["Fr", "4e", 0, 0, 0.3502], ["Mg", "2a", 0, 0, 0], ["F", "4c", 0, 0.5, 0], ["F", "4e", 0, 0, 0.128]], "relaxed_in": "r²SCAN", "starting_structure": "a guess, made by putting other elements into another crystal's structure, with its cell estimated from like compounds, by learned potentials and a fit to DFT's volumes"}, "ground_state": {"method": "r²SCAN", "program": "our DFT code", "energy_above_hull_meV_per_atom": 4, "magnetic_order": "none"}, "run_times": {"this_property": ["Our DFT code, r²SCAN single point with Bader charges (7 atoms, 400 k-points): 8 s on 4 vCPUs (AMD EPYC)."]}}